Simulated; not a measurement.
{"formula": "Lu2Ta2O7Cl2", "space_group": "C2/m", "property": "Bader charges", "method": {"name": "r²SCAN, with Bader's analysis of the density", "program": "our DFT code", "known_error": "In our tests on over 100 crystals, our DFT code's and VASP's mean charges of an element differed by 0.01 e in the median, and by about 0.3 e at most, in perchlorates, where our DFT code's match a calculation with all the electrons."}, "notes": ["Sites are numbered by element in the order of the structure's list, and are given only where an element's atoms differ by 0.05 e or more.", "A Bader charge is not an oxidation state: in a salt it's usually smaller, and in an alloy it also counts how the atoms share the space.", "Our own script averages the atoms' charges, and gives any maximum of the density on a bond between two like atoms of a non-metal or metalloid to those atoms.", "The values leave out spin–orbit coupling.", "The remaining notes are on the crystal's structure and ground state.", "In a wide-gap oxide of Ti, V, Nb, Ta, Mo or W, the gap in r²SCAN is typically 0 to 15% below the measured edge of absorption, by our tests."], "values": {"mean_charges_e": {"Lu": 2.24, "Ta": 3.04, "O": -1.29, "Cl": -0.76}, "charges_of_unlike_sites_e": {"O1": -1.21, "O2": -1.29, "O3": -1.34, "O4": -1.28}, "mean_basin_volumes_Å3": {"Lu": 12.2, "Ta": 9.2, "O": 12.6, "Cl": 24.2}}, "structure": {"cell": {"a": 15.194, "b": 3.85, "c": 6.752, "beta": 114.56}, "sites": [["Lu", "4i", 0.3013, 0, 0.341], ["Ta", "4i", 0.0354, 0, 0.3046], ["O", "2a", 0, 0, 0], ["O", "4i", 0.0834, 0, 0.6611], ["O", "4i", 0.1811, 0, 0.4443], ["O", "4i", 0.4459, 0, 0.6457], ["Cl", "4i", 0.3184, 0, 0.9353]], "relaxed_in": "r²SCAN", "starting_structure": "a guess, made by putting other elements into another crystal's structure, and relaxing or resizing it with learned potentials"}, "ground_state": {"method": "r²SCAN", "program": "our DFT code", "energy_above_hull_meV_per_atom": 27, "magnetic_order": "none"}, "run_times": {"this_property": ["Our DFT code, r²SCAN single point with Bader charges (13 atoms, 240 k-points): 50 s on 4 vCPUs (Intel Xeon)."]}}